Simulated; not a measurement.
{"material": "P2₁/m MoTe₂(001) on Fm-3m Rb₂PbCl₆(111)", "family": "metals on semiconductors and insulators", "design": {"substrate": "Rb2PbCl6", "film": "MoTe2 P2_1/m", "fit": 1}, "method": "One abrupt interface between two stoichiometric slabs in vacuum, at 0 K, with the film strained to the substrate. Indices are on the axes of each space group's standard setting. Each crystal was relaxed beforehand in r²SCAN+rVV10 in VASP. The learned potential PET-MAD ranked its faces and endings, and with D3 chose the arrangement, and but for magnetic metals and some other magnets set the film's thinning and inner displacements and each slab's far face, which DFT holds as they are. r²SCAN+rVV10 in our DFT code (PAW, 480 eV, dipole correction) relaxed up to 6 Å on each side of the interface, and the same atoms of each slab alone, for up to three pairs of endings. The values are those of the pair with the highest work of separation less the cost of its two cuts, which is the potential's less what the bare slabs gain in DFT. Band edges are those of the unstrained bulk crystals in HSE06, plus any spin–orbit shift from r²SCAN in VASP, lined up by the atoms' potentials in each slab's middle, and followed to the interface along any field there.", "check_against_measurements": {"summary": "The barriers were compared with published measurements on 249 pairs, whatever face was measured and with a pair's two barriers related by its measured gap, and were 0.45 eV off for electrons and 0.53 for holes (root mean square), with the largest misses on wide gaps. Their differences between two substrates under one metal beat predicting none, though for electrons only narrowly without the gaps of over 5 eV, but those between two metals on one substrate didn't: they were 0.44 eV off against 0.38, though 70% of those measured at 0.2 eV or more had the right sign. The works were compared with those of 62 pairs, mostly from liquid drops on ceramics or glass and then raised by 28% (the median by which the solid metals' calculated surface energies exceed their liquids' measured surface tensions), and were 0.76 J/m² too high on average, most of all on nitrides, SiC and diamond, and their differences were worse than predicting none (1.04 against 0.54 J/m²). The dipole is unchecked. Where two metals' barriers were calculated to differ by 0.65 eV or more, the measured difference was typically a third of that, so a ranking of metals is the calculation's, and may not hold in real contacts. The 25 electron barriers that were calculated at 0.6 eV or less, with 1.5 eV or more for holes, were 0.5 eV too low on average. About a fifth of the library was added after this comparison: most of its magnets, ordered alloys and semimetals, every crystal of over 24 atoms, and those with Pr, Nd or a noble gas. Eleven electron barriers with those metals, seven of them Cr's, were then 0.77 eV off, or 0.43 without Cr on BN, which was 2.2 eV too low. Three more were stopped unfinished.", "properties": {"electron barrier": {"bar": "missed, with an error in a change of substrate of 0.63 eV, against a bar of 0.40 and 1.31 for predicting no change", "least_change_taken_as_resolved": "0.65 eV"}, "hole barrier": {"bar": "missed, with an error in a change of substrate of 0.80 eV, against a bar of 0.40 and 1.71 for predicting no change", "least_change_taken_as_resolved": "0.8 eV"}}, "failed": {"a barrier's change between two metals on one substrate": "an error of 0.44 eV, against a bar of 0.40 and 0.38 for predicting no change", "work of separation": "an error in a change of 1.04 J/m², against a bar of 0.45 and 0.54 for predicting no change"}}, "known_limit": "Against measurements of liquid metals on crystals with a gap, this method's works of separation did worse than predicting no change. They are those of ideal, clean faces, and can be many times the measured ones, above all on diamond, SiC and nitrides. Our DFT code often warns that a k-mesh, which is shifted off Γ, lacks the crystal's symmetry. For 107 bulk crystals with that warning, the HSE06 gaps were within 0.1 eV of VASP's. Its effect on the slabs is untested.", "warnings": ["Nothing tests how far the two crystals would react in time, or whether this interface could be grown. Other faces, endings or oxygen contents can give very different values."], "caution": "Some of these results are doubtful; see the notes after them.", "substrate": {"formula": "Rb2PbCl6", "space_group": "Fm-3m", "lattice_lengths_A": [10.141, 10.141, 10.141], "face": "(111)", "cells_in_the_ending": 1, "outer_planes_before_relaxing": "RbCl₃, Pb at 1.5 Å, RbCl₃ at 2.9 Å", "on_the_relaxed_bare_face": "each element's outermost atom lies at a depth of 0.0 Å for Cl, 0.3 Å for Rb and 1.4 Å for Pb", "hse06_gap_eV": 2.28, "r2scan_rvv10_gap_without_spin_orbit_coupling_eV": 1.46, "spin_orbit_coupling_included": true, "bare_ionisation_energy_eV": 7.91, "bare_electron_affinity_eV": 5.63}, "film": {"formula": "MoTe2", "space_group": "P2_1/m", "lattice_lengths_A": [6.331, 3.497, 14.167], "face": "(001)", "cells_in_the_ending": 1, "outer_planes_before_relaxing": "Te, Te at 0.6 Å, Mo₂ at 2.1 Å", "on_the_relaxed_bare_face": "each element's outermost atom lies at a depth of 0.0 Å for Te and 1.9 Å for Mo", "note": "The lattice lengths are the unstrained crystal's, and the bare levels the strained film's.", "bare_work_function_eV": 4.81}, "fit": "2 cells of MoTe₂(001) on 1 of Rb₂PbCl₆(111), with [1-10] along [10-1], in 44.5 Å² and 60 atoms; the film is strained by +2.5% and −1.9% in the plane and −0.5% along its normal", "values": {"electron_barrier_eV": 0.1, "hole_barrier_eV": 2.18, "work_of_separation_J_per_m2": 0.28, "shortest_distance_across_A": 3.62, "interface_dipole_eV": -0.91}, "standard_errors": {"electron_barrier_eV": 0.2, "hole_barrier_eV": 0.2, "interface_dipole_eV": 0.2, "shortest_distance_across_A": 0.02}, "definitions": {"electron_barrier_eV": "The substrate's conduction edge less the Fermi level.", "hole_barrier_eV": "The Fermi level less the substrate's valence edge.", "work_of_separation_J_per_m2": "The energy to part the interface into two relaxed slabs, with the film still strained.", "shortest_distance_across_A": "The shortest distance between an atom of the substrate and one of the film.", "interface_dipole_eV": "How far joining raises the film's levels against the substrate's, from where a common vacuum level puts them.", "standard_errors": "Rough allowances for tied endings, a field in a slab, charge in r²SCAN's bands or a semimetal's gap on the k-mesh. They aren't statistical, and leave out the method's own error."}, "search": ["the learned potential PET-MAD, with D3's dispersion, relaxed 32 placings of 2 pairs of endings, and has a work of separation of 0.33 J/m² for this one", "Rb₂PbCl₆ ends, before relaxing and in one cell of its face, in RbCl₃, Pb at 1.5 Å, RbCl₃ at 2.9 Å", "MoTe₂ ends, before relaxing and in one cell of its face, in Te, Te at 0.6 Å, Mo₂ at 2.1 Å"], "other_endings": ["in the same DFT with MoTe₂ ending in another arrangement of the same planes, which ranks 0.01 J/m² behind: electron barrier 0.10 eV, hole barrier 2.18 eV, dipole −0.89 eV and work of separation 0.28 J/m², with a bare work function of 4.84 eV for MoTe₂ and Te–Cl nearest across (its joined cell's furthest atom, of Rb, moved 0.36 Å; less sure, for charge in r²SCAN's own bands)", "another pair of endings ties with the first, in this ranking or in the potential's alone, so its values could have come first"], "bonding": "shortest distance across 3.62 Å (Te–Cl, the film's atom first); contacts within 1.17 times their covalent radii and 0.7 Å of both atoms' shortest: Te–Rb 2.2 per nm² at 4.05 Å", "structure": {"cell_A": [[7.171, 0.0, 0.0], [-3.585, 6.21, 0.0], [0.0, 0.0, 48.0]], "symbols": "Rb Cl Cl Cl Pb Cl Cl Cl Rb Rb Cl Cl Cl Pb Cl Cl Cl Rb Rb Cl Cl Cl Pb Cl Cl Cl Rb Rb Cl Cl Cl Pb Cl Cl Cl Rb Te Te Mo Mo Te Te Te Te Mo Mo Te Te Te Te Mo Mo Te Te Te Te Mo Mo Te Te", "substrate_atoms": 36, "positions_from_the_learned_potential_A": [[0.0, 4.14, 6.99], [5.35, 1.05, 6.73], [3.58, 4.12, 6.71], [1.81, 1.06, 6.72], [0.0, 0.0, 8.13], [-1.81, 5.19, 9.65], [-0.0, 2.05, 9.65], [1.81, 5.19, 9.65], [3.59, 2.07, 9.7], [-0.0, 0.0, 12.6], [1.79, 3.1, 12.6], [3.59, 0.0, 12.6], [5.38, 3.1, 12.6], [3.59, 2.07, 14.07], [5.38, 1.04, 15.53], [3.59, 4.14, 15.53], [1.79, 1.04, 15.53], [0.0, 4.14, 15.53], [3.59, 2.07, 18.46], [-1.79, 5.17, 18.46], [0.0, 2.07, 18.46], [1.79, 5.17, 18.46], [-0.0, 4.14, 19.92], [1.79, 3.11, 21.38], [-0.0, 6.21, 21.38], [-1.79, 3.11, 21.38], [-0.0, 0.0, 21.38], [-0.0, 4.1, 24.23], [5.39, 1.05, 24.42], [3.48, 4.1, 24.38], [1.8, 0.93, 24.3], [-3.55, 6.17, 25.86], [-1.68, 5.05, 27.22], [0.2, 2.08, 27.28], [1.82, 5.21, 27.41], [3.58, 2.03, 27.03], [3.26, 1.64, 41.29], [-0.3, 1.65, 40.72], [0.04, 5.99, 39.34], [4.67, 2.44, 39.13], [1.42, 0.57, 37.8], [5.03, 0.58, 37.19], [-1.57, 5.08, 34.39], [3.75, 1.97, 33.8], [1.6, 0.77, 32.47], [5.97, 1.11, 32.3], [0.23, 6.11, 30.93], [-1.6, 2.99, 30.36], [1.47, 4.75, 41.29], [-2.09, 4.75, 40.72], [1.83, 2.88, 39.34], [2.88, 5.55, 39.13], [-0.38, 3.67, 37.8], [3.23, 3.69, 37.19], [0.18, 1.96, 34.46], [1.95, 5.03, 33.83], [-0.14, 3.77, 32.48], [4.15, 4.3, 32.27], [2.04, 3.04, 30.87], [-3.36, 6.14, 30.32]], "relaxed_positions_A": [[0.0, 4.14, 6.99], [5.35, 1.05, 6.73], [3.58, 4.12, 6.71], [1.81, 1.06, 6.72], [0.0, 0.0, 8.13], [-1.81, 5.19, 9.65], [-0.0, 2.05, 9.65], [1.81, 5.19, 9.65], [3.59, 2.07, 9.7], [0.0, 0.0, 12.6], [1.79, 3.1, 12.6], [3.59, 0.0, 12.6], [5.38, 3.1, 12.6], [3.59, 2.07, 14.07], [5.38, 1.04, 15.53], [3.59, 4.14, 15.53], [1.79, 1.04, 15.53], [0.0, 4.14, 15.53], [3.59, 2.07, 18.46], [-1.79, 5.17, 18.46], [0.0, 2.07, 18.46], [1.79, 5.17, 18.46], [0.0, 4.14, 19.92], [1.79, 3.11, 21.38], [0.0, 6.21, 21.38], [-1.79, 3.11, 21.38], [0.0, 0.0, 21.38], [-0.0, 4.1, 24.23], [5.39, 1.04, 24.37], [3.5, 4.09, 24.34], [1.8, 0.94, 24.27], [-3.56, 6.17, 25.82], [-1.69, 5.06, 27.19], [0.17, 2.09, 27.24], [1.82, 5.19, 27.37], [3.57, 2.02, 26.97], [3.16, 1.63, 41.37], [-0.4, 1.64, 40.8], [-0.06, 5.98, 39.43], [4.57, 2.43, 39.22], [1.32, 0.56, 37.88], [4.93, 0.57, 37.28], [-1.53, 5.13, 34.39], [3.81, 2.01, 33.77], [1.67, 0.78, 32.45], [6.02, 1.22, 32.23], [0.3, 6.2, 30.87], [-1.54, 3.07, 30.29], [1.37, 4.74, 41.37], [-2.19, 4.74, 40.8], [1.73, 2.88, 39.43], [2.78, 5.54, 39.22], [-0.48, 3.67, 37.88], [3.13, 3.68, 37.28], [0.26, 2.04, 34.38], [2.01, 5.12, 33.76], [-0.12, 3.88, 32.43], [4.23, 4.33, 32.23], [2.1, 3.09, 30.87], [-3.32, 6.18, 30.29]], "largest_force_eV_per_A": 0.04}, "notes_on_the_results": {"warnings": ["The Fermi level has reached r²SCAN's own conduction band, whose carriers hold it back, so the barriers are less sure. The edges are read just behind the relaxed atoms.", "MoTe₂ has few states at its Fermi level, which its faces, strain or doping can therefore move, and it's calculated without spin–orbit coupling."]}, "run_times": ["structure search with the learned potential PET-MAD and D3 (60 atoms): 140 s on 16 vCPUs (AMD EPYC).", "r²SCAN+rVV10 potentials and edges of a bulk crystal in our DFT code (9 atoms): 5 s on 16 vCPUs (AMD EPYC).", "HSE06 band edges of a bulk crystal in our DFT code (9 atoms): 6 s on 16 vCPUs (AMD EPYC).", "r²SCAN+rVV10 relaxation of a slab in our DFT code, 5 runs (24 to 60 atoms): 26 to 576 s each on 16 vCPUs (AMD EPYC, Intel Xeon).", "r²SCAN+rVV10 single point of a slab in our DFT code, 2 runs (60 atoms): 207 to 299 s each on 60 vCPUs (Intel Xeon).", "r²SCAN+rVV10 single point of a slab in our DFT code, 3 runs (24 to 36 atoms): 127 to 149 s each on 16 vCPUs (AMD EPYC, Intel Xeon)."]}